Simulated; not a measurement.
{"series": "Core-level shifts of the host's atoms around a guest on a site of Zn next to S on a site of O in wurtzite ZnO", "what_changes": "the guest and the charge, and with them at times the shape or the kind of site", "about": "These values are gathered from the members' own records, and the series may have further members that aren't given here. A pair of members is compared in the methods that have both. The methods disagree on it if two put it in opposite orders, each by more than any stated margin, and it's otherwise too close to tell if one is within that margin. Signs are counted likewise. A percentage is null where the mean size is within the margin. Agreement between methods doesn't show that they're right.", "quantities": [{"quantity": "the O 1s shift of any O that is bonded to H, or else of the defect's own O, or else of the one whose bonds it changes most, or if our count of bonds finds none, of the one within 5.5 Å that has the largest initial-state shift, against its own site in the perfect crystal (or, if it's on none, the mean of the sites), in eV", "methods_and_checks": ["Each is a ΔSCF shift in VASP, with a whole core hole, on r²SCAN's structure in a cell of 140 sites, and is positive for a higher binding energy. A small v is a vacancy. This method missed its lab check: r²SCAN's shifts of hosts' atoms were a mean 56% off those measured for the same bonds at surfaces, at interfaces and in films, mostly too large at charged defects and too small at neutral ones, and its shifts of guests were 89% off. That of Si–H in silicon had the wrong sign, and no metal's line was checked."], "members": [{"member": "Ag_Zn–S_O(+3)", "note": "The O is on or near a site of its own, 1.6 Å from the nearest part of the defect, and has 1 S at 1.62 Å and 1 Zn at 2.14 Å. With the hole the far atoms feel only part of the charge that they do of a hole in the perfect crystal (71% in r²SCAN and 70% in PBEsol). So some charge may have fallen towards that hole, or another final state may lie close by, and this shift is less sure.", "r²SCAN": 3.0, "HSE06": 3.14, "PBEsol": 2.79}, {"member": "Na_Zn–S_O(+1)", "note": "The O is on or near a site of its own, 1.6 Å from the nearest part of the defect, and has 1 S at 1.73 Å, 2 Zn at 2.06 to 2.08 Å and 1 Na at 2.19 Å.", "r²SCAN": 1.53, "HSE06": 1.7, "PBEsol": 1.34}, {"member": "Na_Zn–S_O(+3)", "note": "The O is on or near a site of its own, 1.5 Å from the nearest part of the defect, and has 1 S at 1.63 Å, 2 Zn at 2.13 to 2.15 Å and 1 Na at 2.29 Å.", "r²SCAN": 2.7, "HSE06": 2.85, "PBEsol": 2.48}], "agreement": {"margin": 0.1, "all methods": {"on_each_member's_sign": {"agree": 3, "disagree": 0}, "on_each_pair's_order": {"agree": 3, "disagree": 0}}, "HSE06 against r²SCAN": {"on_each_member's_sign": {"agree": 3, "disagree": 0}, "on_each_pair's_order": {"agree": 3, "disagree": 0}, "mean_difference": 0.153, "mean_absolute_difference_as_percent_of_the_mean_size": 6.4, "mean_absolute_difference_in_changes_between_members_as_percent_of_their_mean_size": 2.0}, "PBEsol against r²SCAN": {"on_each_member's_sign": {"agree": 3, "disagree": 0}, "on_each_pair's_order": {"agree": 3, "disagree": 0}, "mean_difference": -0.207, "mean_absolute_difference_as_percent_of_the_mean_size": 8.6, "mean_absolute_difference_in_changes_between_members_as_percent_of_their_mean_size": 2.0}}}, {"quantity": "the Zn 2p shift of the defect's own Zn, or else of the one whose bonds it changes most, or if our count of bonds finds none, of the one within 5.5 Å that has the largest initial-state shift, against its own site in the perfect crystal (or, if it's on none, the mean of the sites), in eV", "methods_and_checks": ["Each is a ΔSCF shift in VASP, with a whole core hole, on r²SCAN's structure in a cell of 140 sites, and is positive for a higher binding energy. A small v is a vacancy. This method missed its lab check: r²SCAN's shifts of hosts' atoms were a mean 56% off those measured for the same bonds at surfaces, at interfaces and in films, mostly too large at charged defects and too small at neutral ones, and its shifts of guests were 89% off. That of Si–H in silicon had the wrong sign, and no metal's line was checked."], "members": [{"member": "Ag_Zn–S_O(-1)", "note": "The Zn is on or near a site of its own, 2.2 Å from the nearest part of the defect, and has 3 O at 1.97 to 1.98 Å and 1 S at 2.22 Å.", "r²SCAN": -0.28, "HSE06": -0.32, "PBEsol": -0.26}, {"member": "Li_Zn–S_O(-1)", "note": "The Zn is on or near a site of its own, 2.2 Å from the nearest part of the defect, and has 3 O at 1.97 to 1.98 Å and 1 S at 2.23 Å.", "r²SCAN": -0.34, "HSE06": -0.38, "PBEsol": -0.32}], "agreement": {"margin": 0.1, "all methods": {"on_each_member's_sign": {"agree": 2, "disagree": 0}, "on_each_pair's_order": {"agree": 0, "disagree": 0, "too_close_to_tell": 1}}, "HSE06 against r²SCAN": {"on_each_member's_sign": {"agree": 2, "disagree": 0}, "on_each_pair's_order": {"agree": 0, "disagree": 0, "too_close_to_tell": 1}, "mean_difference": -0.04, "mean_absolute_difference_as_percent_of_the_mean_size": 12.9, "mean_absolute_difference_in_changes_between_members_as_percent_of_their_mean_size": null}, "PBEsol against r²SCAN": {"on_each_member's_sign": {"agree": 2, "disagree": 0}, "on_each_pair's_order": {"agree": 0, "disagree": 0, "too_close_to_tell": 1}, "mean_difference": 0.02, "mean_absolute_difference_as_percent_of_the_mean_size": 6.5, "mean_absolute_difference_in_changes_between_members_as_percent_of_their_mean_size": null}}}]}